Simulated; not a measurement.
{"reaction": "MoCl5 + Si(OH)(CH3)(OSiH3)2 → Mo(OSi(CH3)(OSiH3)2)Cl4 + HCl", "site": "Si(OH)(CH3)(OSiH3)2 stands for a silanol beside a methyl. The surface is a low-k SiOCH.", "what": "Exchange. It breaks Mo–Cl and H–O, and makes Mo–O and H–Cl.", "about": "In area-selective deposition, unwanted growth often starts at a few sites or flaws of the surface that should stay bare. This is one first reaction at such a site, of a precursor, a fragment of one, an inhibitor, a co-reactant or a by-product. The second reactant is a small molecule that stands for one site of a surface, and its other groups only cap the bonds that would go on into the solid. It's free in the gas, so it lacks the solid's stiffness, crowding and neighbouring sites, and a cap that bends round and binds can set a value or a trend. Each molecule is taken as a monomer, though some dimerise, as many of Al's do. The entropies and rates are those of two free molecules, so they don't give a chance of sticking to a surface. The reaction was listed by rule, so the same pair may react faster in another way, and its molecules may never have been made. A complex may be held by a cap, and needn't be the lowest. Formulas show which atoms were joined at the start, and no multiple bonds.", "method": {"program": "PySCF 2.15.1, in Gaussian basis sets with density fitting. Elements beyond Kr have scalar-relativistic core potentials, and lighter ones no relativity.", "search": "The learned potential OrbMol-v2 searched each molecule's shapes, conformers and spins. It sought the path from random guesses with the bonds half made, and by drawing the free molecules together, and followed each saddle down on both sides. Isomers of one complex are taken to interconvert freely.", "structures": "The lowest few forms of each molecule and the lowest path's saddles were relaxed in ωB97X-D3(BJ), in def2-TZVP with def2-SVP on C and H. So were that path's intermediates, and the reactants' complex and the deepest one where the potential binds them by over 34 kJ/mol, in one whole spin. That functional also gave the harmonic vibrations (by finite differences), the dipoles, the Mayer bond orders and the Hirshfeld charges, whose free atoms are spherical, spin-restricted Hartree–Fock ones.", "energies": "Single points on those structures in def2-TZVPD, with no counterpoise correction. ωB97M-V is the main method, and each molecule has the spin that is lowest in it. Open shells are unrestricted, and so is a singlet saddle, pair's complex or molecule with a partly filled d shell, where ωB97X-D3(BJ) finds that lower. Those states were tested for stability only in that functional, from which the others start. The d⁰ molecules of Cr, Ru and Os were tested too, unless a doubt says otherwise, but are taken as open shells only where all four functionals prefer that by 8 kJ/mol or more, since exact exchange favours it. Other singlet molecules are restricted and untested. r²SCAN has no exact exchange, and usually puts barriers too low. Spin–orbit coupling is left out, but for the levels of free O, OH and halogen atoms, which are from separate first-order PBE0 runs in our DFT code.", "thermal_terms": "Ideal gases at 1 bar, of rigid rotors with unscaled harmonic vibrations, each in one conformer. The entropy of modes under about 100 cm⁻¹ is damped by Grimme's formula. All the methods share these terms.", "rates": "Transition-state theory from the free reactants over each saddle, with Eckart's tunnelling. That is in series with their meeting, as hard spheres 5 Å across, and with the products' parting, by detailed balance with such a meeting (or for a single product, with its falling apart at kT/h). They're forward rates, in the limit of high pressure, with any complex in a steady state. An error of 10 kJ/mol changes one eightfold at 300 °C. The shared entropies' error can be tenfold too, and isn't in the spread."}, "known_errors": ["Against measurements on small molecules, ωB97M-V missed three of our five marks. Its reaction enthalpies are off by 7 kJ/mol on average (8%) in 27 cases with no transition metal, which passed, and by 20 (24%) in 14 with one, which missed. Its 16 rates of abstraction are off threefold on average, which passed. Its 12 other rates are off twentyfold, and their changes between like cases by 106%, which missed. The worst are its only two of transition metals: Ti(NMe2)4 with NH3 is ten million times too slow, for no known reason, and Fe(CO)4 with H2, which changes spin, 20,000 times too fast. Its 20 activation energies are off by 7 kJ/mol (42%), which missed. In that order CCSD(T), which lacks that Ti case, is off by 6%, 16%, elevenfold, eightfold and 21%. Four more cases have no calculated rate. Nearly all the rates are of silanes and germanes, and none is of Mo, W, Ru, Rh or Ir, nor of an exchange between centres, a silylation, an addition to an oxo or a transfer of O.", "In 47 random cases with a rate, most of them small, a separate search from other random starts gave one over ten times higher in 1 (2%), by 300,000 times, and over ten times lower in 2.", "DFT refines only the potential's lowest saddle for a stage, unless that fails. ", "No site's model was checked against a measurement on a surface. So a small difference between two sites may be chance."], "molecules": {"MoCl5": {"spin": "doublet", "reacting_bonds": ["Mo–Cl 2.28 Å, order 1.13"], "charges_e": ["Mo +0.65"], "dipole_D": 1.23, "symmetry_number": 2}, "Si(OH)(CH3)(OSiH3)2": {"spin": "singlet", "reacting_bonds": ["H–O 0.96 Å, order 0.93"], "dipole_D": 0.54, "symmetry_number": 1}, "Mo(OSi(CH3)(OSiH3)2)Cl4": {"spin": "doublet", "reacting_bonds": ["Mo–O 1.75 Å, order 1.19"], "charges_e": ["Mo +0.74"], "dipole_D": 4.29, "symmetry_number": 1}, "HCl": {"spin": "singlet", "reacting_bonds": ["H–Cl 1.28 Å, order 0.99"], "dipole_D": 1.26, "symmetry_number": 1}}, "reaction_enthalpy_at_298_K_kJ_mol": {"ωB97M-V": -64.8, "PW6B95-D3(BJ)": -59.0, "PBE0-D3(BJ)": -52.6, "r²SCAN-D4": -46.3, "range": "18.5 kJ/mol, 33% of their mean size", "signs": "agree"}, "of_which_zero_point_kJ_mol": -6.9, "reaction_entropy_at_298_K_J_mol_K": -64.2, "ωB97M-V_reaction_free_energy_at_1_bar_kJ_mol": {"100 °C": -40.7, "200 °C": -34.1, "300 °C": -27.6, "400 °C": -21.1}, "paths": [{"whole_spin": "doublet", "tries": 200, "path": "The lowest that one search found. A lower one may exist.", "another_search": "Those tries were in two searches, of which the other gave a path that DFT didn't confirm whole.", "stages": [{"saddle_between": "the reactants' complex and the products' complex, by descents on the potential, whose saddle is like this one", "imaginary_mode_cm-1": "985i", "enthalpy_over_the_free_reactants_at_298_K_kJ_mol": {"ωB97M-V": -12.2, "PW6B95-D3(BJ)": -16.7, "PBE0-D3(BJ)": -16.3, "r²SCAN-D4": -17.7, "range": "5.5 kJ/mol, 35% of their mean size", "signs": "agree"}, "of_which_zero_point_kJ_mol": -7.3, "entropy_at_298_K_J_mol_K": -221.7, "parting": ["Mo–Cl 2.62 Å, order 0.58", "H–O 1.28 Å, order 0.31"], "forming": ["Mo–O 1.95 Å, order 0.69", "H–Cl 1.49 Å, order 0.59"], "charge_on_the_first_reactants_atoms_e": 0.05, "spin_on_them": 0.99, "structure_Å": "Mo 0.00 0.00 0.00; Cl 2.12 0.86 0.40; Cl -0.35 -0.14 2.18; Cl -1.97 -1.07 -0.40; Cl -0.78 1.99 -0.56; Cl 0.54 -0.19 -2.56; C 1.83 -4.31 -0.05; H 0.92 -4.58 0.50; H 1.68 -4.54 -1.11; H 2.66 -4.94 0.32; Si 2.22 -2.54 0.20; O 0.91 -1.67 -0.43; H 0.91 -1.30 -1.65; O 3.52 -2.10 -0.64; Si 4.52 -0.99 -1.34; H 3.77 -0.18 -2.32; H 5.12 -0.12 -0.30; H 5.59 -1.75 -2.03; O 2.33 -2.16 1.76; Si 3.26 -1.33 2.85; H 4.44 -0.75 2.17; H 2.45 -0.27 3.49; H 3.70 -2.30 3.88"}], "lowest_complexes_found": [{"what": "the reactants' complex", "enthalpy_over_the_free_reactants_at_298_K_kJ_mol": {"ωB97M-V": -72.3, "PW6B95-D3(BJ)": -75.5, "PBE0-D3(BJ)": -70.7, "r²SCAN-D4": -68.8, "range": "6.7 kJ/mol, 9% of their mean size", "signs": "agree"}, "entropy_at_298_K_J_mol_K": -199.4, "parting": ["Mo–Cl 2.31 Å, order 1.09", "H–O 0.97 Å, order 0.89"], "forming": ["Mo–O 2.22 Å, order 0.29", "H–Cl 2.71 Å, order 0.00"], "charge_on_the_first_reactants_atoms_e": -0.1, "spin_on_them": 0.98}]}], "rates": {"°C": [100, 200, 300, 400], "log10_rate_constant_cm3_per_molecule_and_s": {"ωB97M-V": [-16.3, -16.5, -16.6, -16.6], "PW6B95-D3(BJ)": [-15.7, -16.0, -16.1, -16.2], "PBE0-D3(BJ)": [-15.7, -16.0, -16.2, -16.3], "r²SCAN-D4": [-15.5, -15.9, -16.1, -16.2], "range": [0.8, 0.6, 0.5, 0.4]}, "ωB97M-V_log10_chance_per_collision": [-6.7, -6.9, -7.0, -7.1], "ωB97M-V_limited_at_300_°C_by": "a saddle", "ωB97M-V_tunnelling_factor_at_the_highest_saddle": [1.0, 1.0, 1.0, 1.0]}, "doubts": ["Some of these results are doubtful; see the notes after them."], "notes_on_the_results": {"doubts": ["Its highest saddle lies below the free reactants in electronic energy, where transition-state theory overstates the rate. No barrier was sought on the way into the complex before it."]}, "run_times": ["search over shapes, conformers and spins, with the learned potential OrbMol-v2, 4 runs (2 to 21 atoms): 10 to 115 s each on 4 vCPUs (AMD EPYC, Intel Xeon).", "ωB97X-D3(BJ) relaxations and vibrations, and single points in four functionals, in PySCF (6 atoms): 1,621 s on 16 vCPUs (AMD EPYC).", "ωB97X-D3(BJ) relaxations and vibrations, and single points in four functionals, in PySCF (17 atoms): 1,464 s on 8 vCPUs (AMD EPYC).", "ωB97X-D3(BJ) relaxations and vibrations, and single points in four functionals, in PySCF (21 atoms): 8,353 s on 32 vCPUs (Intel Xeon).", "ωB97X-D3(BJ) relaxations and vibrations, and single points in four functionals, in PySCF (2 atoms): 8 s on 4 vCPUs (AMD EPYC).", "search for a reaction's path, with the learned potential OrbMol-v2, 2 runs (23 atoms): 664 to 695 s each on 16 vCPUs (AMD EPYC, Intel Xeon).", "ωB97X-D3(BJ) saddle search and vibrations, and single points in four functionals, in PySCF (23 atoms): 10,458 s on 32 vCPUs (AMD EPYC).", "ωB97X-D3(BJ) relaxation of a complex, its vibrations, and single points in four functionals, in PySCF, 2 runs (23 atoms): 9,505 to 11,199 s each on 32 vCPUs (AMD EPYC).", "ωB97X-D3(BJ) single points along a path, in PySCF (23 atoms): 5,192 s on 32 vCPUs (AMD EPYC)."]}